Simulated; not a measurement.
{"property": "nucleation of a metal on a surface: a small cluster, flat against heaped", "metal": "Bi", "atoms": 4, "substrate": "monolayer WS₂", "series": ["Bi clusters on monolayer WS₂, by the number of atoms", "Clusters of 4 atoms on monolayer WS₂, by the metal", "Clusters of 4 Bi atoms, by the substrate"], "slab": "It's one free-standing layer. Its cell has 48 atoms.", "method": "Plane-wave PAW DFT in our DFT code, with a dipole correction, a 2×2 k-mesh and 0.03 eV of Gaussian smearing, from which the energies are extrapolated to none. r²SCAN+rVV10 (cutoff 450 eV) chose the structures. PBEsol (420 eV) and rev-vdW-DF2 (420 eV) relaxed those again wherever they give a value, with no wider search. Each of these has its own lattice constant. HSE06+D3(BJ) (420 eV) gives single points on r²SCAN+rVV10's structures. r²SCAN+rVV10 in VASP (600 eV) gives single points on r²SCAN+rVV10's structures, for which two starts of the spins were tried. In our DFT code each final energy had a search for lower electronic states with collinear spins, which doesn't try every magnetic order. There is no spin–orbit, zero-point or thermal term, and no vibrations were calculated. The free atom is in each method's lowest state, which needn't be the real atom's.", "search": "The learned potentials PET-MAD-S v1.6.0 and PET-OMat-S v1.0.0 (with D3) and a third one relaxed 466 random, grown and altered starts, and any that split or came within 4.3 Å of its periodic image was dropped. r²SCAN+rVV10 at 450 eV on a 1×1 k-mesh shifted off Γ began to relax 16 of their low structures, and went on with 8, of which 4 had the full settings. A potential also chose some of the relaxations' steps, but every structure here ends on DFT's own forces (at most 0.06 eV/Å, or 0.08 in the other relaxed methods).", "definitions": "A cluster is heaped if an atom sits on top of others, or stands over 1.2 Å above one and clearly further from the slab, so an upright one counts. Any other is called flat, and can be tilted, puckered or even three-dimensional. Either may be a saddle. One under which a bond of the slab has parted counts apart, as reacted. Reactions, alloying and defects weren't searched for. But for their difference, the energies are of the lower of flat and heaped, and a positive binding is a gain.", "known_errors": "This method missed our own marks against measurements. In r²SCAN+rVV10, dimers' binding on metals had a median error of 47% (0.09 eV; always guessing the measured median gives 34%), too strong in 6 of 14, with the right sign in 10 of 11 changes over 0.1 eV. Lone atoms' binding, nearly all on metals, had a median error of 26% (0.53 eV; always guessing the measured median gives 15%), too strong in 21 of 26, with the right sign in 48 of 62 changes over 0.1 eV. Whether the flat cluster of six is the lower gave the observed wetting in 50 of 59 pairs, and wrongly said 'wets' in 9 and 'does not wet' in 0, while guessing that metals alone are wetted gets 50. No nitride, silica or passivated face was among these. A search of twice the effort from another seed, on 25 random pairs of this sort, ended over 0.1 eV lower for 8 of 129 structures and as much higher for 1 (by at most 1.2 eV, or 11% of that one's binding against free atoms). It found 6 forms that the first hadn't, and missed 3. With a denser mesh (and a metal one layer thicker) or a wider sheet, the binding per atom of 12 clusters of four against free atoms moved by at most 0.09 eV (2%). Heaped less flat moved by at most 0.11 eV (10% of its mean size), but for one case whose new search missed the lowest heap, by 2.0 eV.", "energies_eV": {"heaped less flat, for the whole cluster (positive if flat is lower)": {"r²SCAN+rVV10": -1.57, "PBEsol": -1.9, "rev-vdW-DF2": -1.68, "HSE06+D3(BJ)": -1.5, "r²SCAN+rVV10 in VASP": -1.56}, "binding per atom, against lone adatoms": {"r²SCAN+rVV10": 1.85, "PBEsol": 2.25, "rev-vdW-DF2": 2.08, "HSE06+D3(BJ)": 1.88}, "binding of the last atom, against a lone adatom": {"r²SCAN+rVV10": 3.17, "PBEsol": 3.73, "rev-vdW-DF2": 3.38}, "binding per atom, against free atoms": {"r²SCAN+rVV10": 2.13, "PBEsol": 2.48, "rev-vdW-DF2": 2.41, "HSE06+D3(BJ)": 2.4, "r²SCAN+rVV10 in VASP": 2.12}, "binding against two clusters, of 2 and 2 atoms": {"r²SCAN+rVV10": 3.26, "PBEsol": 3.41, "rev-vdW-DF2": 2.94, "HSE06+D3(BJ)": 3.26}}, "agreement_on_the_sign": {"heaped less flat, for the whole cluster (positive if flat is lower)": "all 4 methods agree", "binding per atom, against lone adatoms": "all 4 methods agree"}, "structures_in_r²SCAN+rVV10": {"surface_cell_ang": [[12.68, 0.0], [6.34, 10.98]], "flat": {"shape": "planar", "raised_atoms": 0, "distances_between_neighbours_ang": [2.94, 2.94, 2.94, 2.96], "each_atom's_nearest_in_the_slab_ang": ["S 3.69", "S 3.66", "S 3.65", "S 3.69"], "heights_over_the_clean_slab's_highest_atom_but_H_ang": [3.33, 3.52, 3.5, 3.34], "largest_move_of_a_slab_atom_but_H_ang": 0.01, "bader_charge_e": 0.22, "atoms'_Hirshfeld_moments_muB": [-0.7, 0.7, -0.7, 0.7], "moment_of_the_cell_muB": 0.0, "highest_filled_and_lowest_empty_level_on_the_mesh_from_the_vacuum_eV": [-5.07, -3.94], "binding_within_the_cluster_lifted_off_and_frozen_eV": 6.15, "binding_of_that_frozen_cluster_to_the_slab_eV": 0.79, "distance_to_its_periodic_image_ang": 8.7, "atoms_from_its_middle_ang": ["Bi -0.53 -2.02 -0.09", "Bi 2.01 -0.53 0.09", "Bi 0.53 2.01 0.08", "Bi -2.01 0.54 -0.08"], "nearest_slab_atoms_ang": ["S 1.33 2.60 -3.43", "S 2.92 -0.15 -3.43", "S -1.84 -2.89 -3.42", "S -3.42 -0.15 -3.42", "S -0.25 -0.15 -3.43", "S 1.34 -2.89 -3.42", "S -1.83 2.60 -3.42"]}, "heaped": {"shape": "three-dimensional", "raised_atoms": 1, "distances_between_neighbours_ang": [2.98, 2.98, 2.98, 2.99, 2.99, 2.99], "each_atom's_nearest_in_the_slab_ang": ["S 3.80", "S 5.83", "S 3.80", "S 3.80"], "heights_over_the_clean_slab's_highest_atom_but_H_ang": [3.38, 5.82, 3.38, 3.38], "largest_move_of_a_slab_atom_but_H_ang": 0.01, "bader_charge_e": 0.17, "atoms'_Hirshfeld_moments_muB": [0.0, 0.0, 0.0, 0.0], "moment_of_the_cell_muB": 0.0, "highest_filled_and_lowest_empty_level_on_the_mesh_from_the_vacuum_eV": [-5.24, -3.52], "binding_within_the_cluster_lifted_off_and_frozen_eV": 7.84, "binding_of_that_frozen_cluster_to_the_slab_eV": 0.68, "distance_to_its_periodic_image_ang": 9.7, "atoms_from_its_middle_ang": ["Bi 0.02 -1.72 -0.61", "Bi 0.00 0.00 1.83", "Bi 1.48 0.87 -0.61", "Bi -1.50 0.85 -0.61"], "nearest_slab_atoms_ang": ["S 0.00 0.00 -4.00", "S -3.17 0.00 -3.99", "S 1.59 -2.74 -3.99", "S 1.58 2.75 -3.99", "S -1.58 -2.74 -3.99", "S -1.58 2.75 -3.99", "S 3.17 0.00 -3.99"]}}, "states_in_HSE06+D3(BJ)": {"flat": {"moment_of_the_cell_muB": 0.0, "highest_filled_and_lowest_empty_level_on_the_mesh_from_the_vacuum_eV": [-5.15, -3.78]}, "heaped": {"moment_of_the_cell_muB": 0.0, "highest_filled_and_lowest_empty_level_on_the_mesh_from_the_vacuum_eV": [-5.41, -3.35]}, "clean slab": {"band_edges_from_the_vacuum_on_a_3x3_mesh_through_Gamma_eV": [-6.12, -3.79]}, "D3's_part_of_heaped_less_flat_which_can_jump_with_coordination_eV": 0.34}, "lone_adatom": {"binding_against_the_free_atom_eV": {"r²SCAN+rVV10": 0.28, "PBEsol": 0.23, "rev-vdW-DF2": 0.33, "HSE06+D3(BJ)": 0.52}, "in_r²SCAN+rVV10": {"each_atom's_nearest_in_the_slab_ang": ["S 3.62"], "heights_over_the_clean_slab's_highest_atom_but_H_ang": [3.13], "largest_move_of_a_slab_atom_but_H_ang": 0.0, "bader_charge_e": 0.1, "atoms'_Hirshfeld_moments_muB": [2.7], "moment_of_the_cell_muB": 3.0, "highest_filled_and_lowest_empty_level_on_the_mesh_from_the_vacuum_eV": [-5.27, -3.69]}}, "free_atom's_unpaired_electrons": {"r²SCAN+rVV10": 3.0, "PBEsol": 3.0, "rev-vdW-DF2": 3.0, "HSE06+D3(BJ)": 3.0, "r²SCAN+rVV10 in VASP": 3.0}, "clean_slab_in_r²SCAN+rVV10": {"band_edges_from_the_vacuum_on_a_3x3_mesh_through_Gamma_eV": [-5.95, -3.98]}, "other_runs": "Those of the lone adatom, the clean slab and the other references are in this pair's record of two atoms, and each smaller cluster's in its own.", "run_times": ["relaxations with a learned potential, and not DFT, 5 runs (52 atoms): 1 to 12 s each on one shared H100.", "search for a cluster's structures on the learned potential PET-MAD-S v1.6.0 (52 atoms): 277 s on 8 vCPUs (AMD EPYC).", "search for a cluster's structures on the learned potential PET-OMat-S v1.0.0 (52 atoms): 212 s on 8 vCPUs (AMD EPYC).", "r²SCAN+rVV10 points of a first look at a cluster, in our DFT code, 7 runs (52 atoms): 63 to 254 s each on 8 vCPUs (AMD EPYC, AMD EPYC 9755, Intel Xeon).", "r²SCAN+rVV10 points of a first look at a cluster (first steps chosen on PET-MAD-S v1.6.0, corrected to them), in our DFT code, 5 runs (52 atoms): 75 to 166 s each on 8 vCPUs (AMD EPYC, AMD EPYC 9755, Intel Xeon).", "r²SCAN+rVV10 points of a first look at a cluster (first steps chosen on PET-OMat-S v1.0.0, corrected to them), in our DFT code, 4 runs (52 atoms): 65 to 170 s each on 8 vCPUs (AMD EPYC, AMD EPYC 9755).", "r²SCAN+rVV10 points that relax a cluster, in our DFT code, 6 runs (52 atoms): 29 to 245 s each on 8 vCPUs (AMD EPYC, AMD EPYC 9755, Intel Xeon).", "r²SCAN+rVV10 points that relax a cluster (first steps chosen on PET-OMat-S v1.0.0, corrected to them), in our DFT code (52 atoms): 238 s on 8 vCPUs (Intel Xeon).", "r²SCAN+rVV10 points that relax a cluster, with the search for lower states, in our DFT code, 4 runs (52 atoms): 194 to 434 s each on 16 vCPUs (AMD EPYC, Intel Xeon 6975P-C).", "PBEsol points that relax a cluster, with the search for lower states, in our DFT code, 2 runs (52 atoms): 68 to 227 s each on 16 vCPUs (AMD EPYC, Intel Xeon).", "rev-vdW-DF2 points that relax a cluster, with the search for lower states, in our DFT code, 2 runs (52 atoms): 94 to 215 s each on 16 vCPUs (AMD EPYC, Intel Xeon 6975P-C).", "HSE06+D3(BJ) single point of a cluster on its slab, with the search for lower states, in our DFT code, 2 runs (52 atoms): 419 to 1,498 s each on 32 vCPUs (AMD EPYC, AMD EPYC 9755).", "r²SCAN+rVV10 single points of a cluster lifted off its slab, with the search for lower states, in our DFT code, 2 runs (4 atoms): 84 to 162 s each on 8 vCPUs (AMD EPYC, Intel Xeon)."]}